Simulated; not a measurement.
{"material": "P2₁3 ZrOS(110) on Ia-3d Y₃Al₅O₁₂(110)", "family": "junctions of semiconductors and insulators", "design": {"substrate": "Y3Al5O12", "film": "ZrOS", "fit": 1}, "method": "One abrupt interface between two stoichiometric slabs in vacuum, at 0 K, with the film strained to the substrate. Indices are on the axes of each space group's standard setting. Each crystal was relaxed beforehand in r²SCAN+rVV10 in VASP. The learned potential PET-MAD ranked its faces and endings, and with D3 chose the arrangement, and but for magnetic metals and some other magnets set the film's thinning and inner displacements and each slab's far face, which DFT holds as they are. r²SCAN+rVV10 in our DFT code (PAW, 480 eV, dipole correction) relaxed up to 6 Å on each side of the interface, and the same atoms of each slab alone, for up to three pairs of endings. The values are those of the pair with the highest work of separation less the cost of its two cuts, which is the potential's less what the bare slabs gain in DFT. Band edges are those of the unstrained bulk crystals in HSE06, plus any spin–orbit shift from r²SCAN in VASP, lined up by the atoms' potentials in each slab's middle, and followed to the interface along any field there.", "check_against_measurements": {"summary": "The valence offsets were compared with published measurements on 103 pairs, whatever face was measured, and the conduction offsets on 40, many of them derived from measured gaps. They were 0.91 and 0.93 eV off (root mean square). Half of the valence offsets were within 0.38 eV, but 19 missed by over 1 eV, and the worst by 3.9 eV. Sorted afterwards, those with a face that is said to be made neutral by a partly filled plane, or with a warning of a field, did no better than predicting no change, and those with a gap of over 6 eV were about 1.2 eV off. The work and the dipole are unchecked. About a fifth of the library was added after this comparison: most of its magnets, ordered alloys and semimetals, every crystal of over 24 atoms, and those with Pr, Nd or a noble gas.", "properties": {"valence offset": {"bar": "missed, with a mean error in a change of 0.92 eV, against a bar of 0.35 and 1.76 for predicting no change", "least_change_taken_as_resolved": "0.95 eV"}, "conduction offset": {"bar": "missed, with a mean error in a change of 0.70 eV, against a bar of 0.35 and 1.42 for predicting no change", "least_change_taken_as_resolved": "0.95 eV"}}}, "warnings": ["Only those faces of Y₃Al₅O₁₂ that have small cells were tried, so it may have one of lower energy.", "Nothing tests how far the two crystals would react in time, or whether this interface could be grown. Other faces, endings or oxygen contents can give very different values."], "caution": "Some of these results are doubtful; see the notes after them.", "substrate": {"formula": "Y3Al5O12", "space_group": "Ia-3d", "lattice_lengths_A": [11.98, 11.98, 11.98], "face": "(110)", "cells_in_the_ending": 1, "outer_planes_before_relaxing": "O, YAl at 0.4 Å, O₃ at 1.0 Å, Y₂Al₂O₄ at 1.6 Å (the cut goes through a plane of O₄, and leaves it partly filled, with O)", "on_the_relaxed_bare_face": "each element's outermost atom lies at a depth of 0.0 Å for O, 0.6 Å for Y and 0.7 Å for Al", "hse06_gap_eV": 6.25, "r2scan_rvv10_gap_without_spin_orbit_coupling_eV": 5.06, "spin_orbit_coupling_included": true, "bare_ionisation_energy_eV": 7.27, "bare_electron_affinity_eV": 1.02}, "film": {"formula": "ZrOS", "space_group": "P2_13", "lattice_lengths_A": [5.708, 5.708, 5.708], "face": "(110)", "cells_in_the_ending": 1, "outer_planes_before_relaxing": "S, ZrOS at 0.7 Å, ZrO at 1.3 Å, ZrO at 2.0 Å", "on_the_relaxed_bare_face": "each element's outermost atom lies at a depth of 0.0 Å for S, 0.7 Å for O and 1.1 Å for Zr", "note": "The lattice lengths are the unstrained crystal's, and the bare levels the strained film's.", "hse06_gap_eV": 3.48, "r2scan_rvv10_gap_without_spin_orbit_coupling_eV": 2.82, "spin_orbit_coupling_included": true, "bare_ionisation_energy_eV": 7.1, "bare_electron_affinity_eV": 3.62}, "fit": "2 cells of ZrOS(110) on 1 of Y₃Al₅O₁₂(110), with [1-1-1] along [1-1-1], in 101.5 Å² and 320 atoms; the film is strained by +4.9% and +4.9% in the plane and −4.3% along its normal", "values": {"valence_offset_eV": 1.49, "conduction_offset_eV": -1.28, "work_of_separation_J_per_m2": 1.83, "shortest_distance_across_A": 1.84, "interface_dipole_eV": 1.32, "alignment": "straddling (type I), with the lower conduction edge in ZrOS and the higher valence edge in ZrOS"}, "standard_errors": {}, "definitions": {"valence_offset_eV": "The film's valence edge less the substrate's.", "conduction_offset_eV": "The film's conduction edge less the substrate's.", "work_of_separation_J_per_m2": "The energy to part the interface into two relaxed slabs, with the film still strained.", "shortest_distance_across_A": "The shortest distance between an atom of the substrate and one of the film.", "interface_dipole_eV": "How far joining raises the film's levels against the substrate's, from where a common vacuum level puts them."}, "search": ["the learned potential PET-MAD, with D3's dispersion, relaxed 32 placings, and has a work of separation of 1.91 J/m² for this one", "Y₃Al₅O₁₂ ends, before relaxing and in one cell of its face, in O, YAl at 0.4 Å, O₃ at 1.0 Å, Y₂Al₂O₄ at 1.6 Å (the cut goes through a plane of O₄, and leaves it partly filled, with O)", "ZrOS ends, before relaxing and in one cell of its face, in S, ZrOS at 0.7 Å, ZrO at 1.3 Å, ZrO at 2.0 Å", "ZrOS is chiral, and the search may have laid it in either hand"], "other_endings": [], "bonding": "shortest distance across 1.84 Å (Zr–O, the film's atom first); contacts within 1.17 times their covalent radii and 0.7 Å of both atoms' shortest: Zr–O 3.9 per nm² at 1.84–2.49 Å, S–Al 2.0 per nm² at 2.22–2.31 Å, O–Y 2.0 per nm² at 2.50–2.60 Å, S–Y 3.0 per nm² at 2.69–3.22 Å", "structure": {"cell_A": [[10.375, 0.0, 0.0], [-3.458, 9.782, 0.0], [0.0, 0.0, 56.0]], "symbols": "O Y Al O O O Y Y Al Al O O O O O O O O Al Al Al Al O O O O O O O O Y Y Al Al O O O O Y Y Al Al O O O O Y Y Al Al O O O O O O O O Al Al Al Al O O O O O O O O Y Y Al Al O O O O Y Y Al Al O O O O Y Y Al Al O O O O O O O O Al Al Al Al O O O O O O O O Y Y Al Al O O O O Y Y Al Al O O O O Y Y Al Al O O O O O O O O Al Al Al Al O O O O O O O O Y Y Al Al O O O O Y Y Al Al O O O O Y Y Al Al O O O O O O O O Al Al Al Al O O O O O O O O Y Y Al Al O O O Y Al O S Zr O S Zr O O Zr Zr O S S S Zr O S Zr O O Zr Zr O S S S Zr O S Zr O O Zr Zr O S S S Zr O S Zr O O Zr Zr O S S S Zr O S Zr O O Zr Zr O S S S Zr O S Zr O O Zr Zr O S S S Zr O S Zr O O Zr Zr O S S S Zr O S Zr O O Zr Zr O S S S Zr O S Zr O O Zr Zr O S S S Zr O S Zr O O Zr Zr O S S", "substrate_atoms": 200, "positions_from_the_learned_potential_A": [[2.89, 2.3, 7.6], [6.27, 4.74, 7.96], [4.39, 2.21, 8.37], [6.03, 1.92, 7.7], [2.37, 5.06, 8.38], [-0.4, 4.88, 8.31], [1.13, 3.18, 8.47], [0.95, 6.58, 8.8], [4.17, 7.96, 9.0], [7.53, 1.71, 8.69], [9.15, 1.07, 8.6], [2.61, 8.51, 8.71], [7.46, 6.0, 9.05], [4.8, 3.78, 9.13], [4.73, 6.34, 8.94], [7.62, 3.45, 9.14], [0.26, 8.62, 9.67], [1.24, 1.22, 9.68], [10.16, 0.24, 9.89], [-1.57, 4.86, 9.73], [3.47, 4.93, 9.81], [1.76, 9.61, 9.93], [6.73, 1.01, 10.15], [5.3, 8.72, 10.06], [2.34, 3.56, 10.5], [-0.52, 6.25, 10.56], [-0.54, 3.62, 10.69], [2.37, 6.26, 10.66], [-2.57, 8.49, 10.75], [4.19, 1.4, 10.16], [6.21, 6.73, 10.79], [6.19, 3.14, 10.95], [2.49, 1.82, 10.72], [-0.86, 7.96, 10.82], [4.67, 4.9, 11.37], [7.5, 4.93, 11.4], [2.14, 9.02, 11.62], [9.82, 0.8, 11.6], [0.88, 4.87, 11.91], [7.76, 0.02, 12.04], [2.6, 7.35, 12.01], [9.49, 2.49, 11.96], [4.29, 7.56, 12.42], [7.8, 2.3, 12.43], [-0.49, 8.42, 12.54], [2.28, 1.38, 12.45], [4.28, 0.58, 13.05], [-2.61, 9.16, 12.97], [7.79, 5.51, 13.02], [4.31, 4.3, 12.98], [5.27, 2.79, 13.01], [6.8, 6.98, 13.04], [0.14, 3.12, 13.24], [1.59, 6.66, 13.24], [-0.89, 5.78, 13.39], [2.62, 4.0, 13.39], [5.65, 9.19, 13.91], [6.45, 0.59, 13.91], [6.92, 2.45, 14.08], [1.73, 2.45, 14.08], [5.19, 7.34, 14.08], [-0.0, 7.34, 14.08], [4.72, 5.48, 14.24], [7.38, 4.3, 14.24], [0.89, 8.89, 14.76], [0.84, 0.89, 14.76], [3.32, 1.77, 14.91], [-1.59, 8.01, 14.91], [8.51, 2.06, 15.08], [3.6, 7.72, 15.08], [-0.86, 4.28, 15.13], [2.59, 5.5, 15.13], [2.59, 9.17, 15.13], [9.51, 0.61, 15.13], [0.47, 6.26, 15.6], [1.26, 3.52, 15.6], [6.08, 7.16, 15.76], [6.02, 2.62, 15.76], [2.59, -0.0, 16.19], [6.05, 4.89, 16.19], [7.78, 7.34, 16.19], [4.32, 2.45, 16.19], [8.18, 5.67, 16.62], [3.92, 4.11, 16.62], [9.21, 0.08, 16.79], [2.9, 9.7, 16.79], [4.32, 7.95, 17.25], [7.78, 1.83, 17.25], [0.86, 3.06, 17.25], [0.86, 6.72, 17.25], [2.57, 6.26, 17.31], [-0.84, 3.52, 17.31], [4.02, 1.28, 17.48], [-2.29, 8.51, 17.48], [1.17, 1.36, 17.62], [0.56, 8.42, 17.62], [7.05, 3.83, 18.14], [5.05, 5.95, 18.14], [3.46, 4.89, 18.31], [5.19, -0.0, 18.31], [0.0, 0.0, 18.31], [-1.73, 4.89, 18.31], [-0.14, 5.95, 18.48], [1.87, 3.83, 18.48], [5.75, 8.42, 19.0], [6.35, 1.36, 19.0], [2.9, 8.51, 19.14], [9.21, 1.28, 19.14], [4.35, 3.52, 19.31], [7.75, 6.26, 19.31], [2.59, 1.83, 19.37], [-0.86, 7.95, 19.37], [6.05, 6.72, 19.37], [6.05, 3.06, 19.37], [-2.29, 9.7, 19.83], [4.02, 0.08, 19.83], [-1.26, 4.11, 20.0], [2.99, 5.67, 20.0], [4.32, 9.78, 20.43], [0.86, 4.89, 20.43], [-0.86, 2.45, 20.43], [2.59, 7.34, 20.43], [0.84, 2.62, 20.86], [0.89, 7.16, 20.86], [6.45, 3.52, 21.03], [5.65, 6.26, 21.03], [7.78, 5.5, 21.49], [4.32, 4.28, 21.49], [4.32, 0.61, 21.49], [-2.59, 9.17, 21.49], [-1.59, 7.72, 21.55], [3.32, 2.06, 21.55], [3.6, 8.01, 21.72], [8.51, 1.77, 21.72], [6.02, 0.89, 21.86], [6.08, 8.89, 21.86], [2.2, 4.3, 22.38], [-0.47, 5.48, 22.38], [-0.0, 7.34, 22.55], [5.19, 7.34, 22.55], [1.73, 2.45, 22.55], [6.92, 2.45, 22.55], [1.26, 0.59, 22.71], [0.47, 9.19, 22.71], [7.82, 3.98, 23.2], [4.28, 5.77, 23.26], [6.78, 6.67, 23.31], [5.33, 3.14, 23.35], [1.6, 6.95, 23.54], [0.14, 2.79, 23.56], [2.62, 9.14, 23.6], [9.52, 0.61, 23.64], [-0.86, 4.24, 23.57], [2.59, 5.49, 23.66], [7.39, 1.32, 24.05], [4.69, 8.34, 24.14], [2.64, 2.3, 24.23], [-0.9, 7.55, 24.2], [6.08, 4.91, 24.69], [2.56, 0.03, 24.65], [4.34, 2.47, 24.62], [7.77, 7.36, 24.6], [4.76, 0.8, 24.95], [-3.01, 9.02, 25.04], [2.3, 5.08, 25.41], [-0.55, 4.83, 25.17], [0.89, 3.1, 25.8], [0.7, 6.76, 25.68], [4.32, 7.86, 25.83], [7.77, 1.81, 25.7], [9.45, 1.29, 25.84], [2.61, 8.38, 25.94], [7.45, 6.18, 25.82], [4.68, 3.59, 25.95], [4.62, 6.18, 26.28], [7.41, 3.47, 25.98], [0.13, 8.83, 26.54], [1.6, 1.04, 26.62], [-3.38, 9.7, 26.81], [-1.72, 4.93, 26.7], [3.53, 4.71, 26.82], [5.11, 0.12, 26.58], [6.77, 0.99, 26.93], [5.33, 8.66, 27.05], [2.42, 3.38, 27.42], [-0.68, 6.35, 27.25], [-0.57, 3.61, 27.38], [0.54, 7.8, 29.01], [-2.52, 8.33, 27.68], [4.47, 1.36, 27.72], [6.33, 6.75, 28.07], [6.04, 3.2, 27.89], [2.76, 1.7, 27.84], [-0.81, 8.0, 27.86], [4.22, 4.9, 28.52], [7.38, 4.95, 27.98], [9.89, 0.71, 28.53], [7.8, 0.08, 28.67], [-0.77, 2.48, 28.6], [7.87, 2.36, 29.11], [5.68, 8.73, 48.4], [0.12, 4.91, 47.31], [5.07, 5.59, 47.66], [6.05, 2.21, 47.92], [6.9, 6.12, 47.12], [8.31, 4.48, 47.16], [1.61, 5.93, 46.46], [3.57, 4.92, 46.52], [7.9, 2.93, 45.89], [7.1, 7.72, 45.84], [3.65, 7.75, 45.81], [6.11, 4.89, 45.09], [-0.81, 6.07, 44.6], [6.95, 7.24, 43.81], [8.4, 3.15, 43.88], [2.66, 4.8, 43.89], [0.06, 3.68, 43.33], [4.95, 6.99, 43.14], [5.01, 3.29, 42.71], [6.98, 2.45, 42.52], [4.55, 5.25, 42.04], [0.22, 5.26, 41.94], [7.18, 5.27, 41.98], [-0.83, 2.45, 41.3], [6.12, 8.54, 40.69], [0.05, 4.77, 39.95], [4.97, 5.58, 40.05], [6.1, 2.36, 40.01], [6.97, 6.12, 39.47], [8.41, 4.55, 39.28], [8.47, 0.84, 38.85], [3.52, 4.9, 38.66], [8.01, 2.81, 38.18], [7.13, 7.71, 38.08], [3.72, 7.71, 38.12], [6.08, 4.89, 37.44], [-0.79, 6.09, 36.83], [6.97, 7.22, 36.09], [8.42, 3.13, 36.19], [2.64, 4.8, 36.15], [0.06, 3.68, 35.61], [4.95, 6.99, 35.42], [5.01, 3.29, 34.99], [6.96, 2.45, 34.86], [4.55, 5.26, 34.25], [0.25, 5.28, 34.24], [7.17, 5.27, 34.26], [9.48, 2.44, 33.52], [6.16, 8.57, 33.02], [0.31, 4.81, 32.25], [4.92, 5.72, 32.32], [6.11, 2.21, 32.42], [7.02, 6.3, 31.83], [-1.69, 4.79, 31.67], [8.42, 0.63, 30.98], [3.73, 4.75, 30.6], [8.11, 2.92, 31.12], [7.03, 7.74, 30.33], [3.85, 7.67, 30.14], [6.27, 4.52, 30.33], [2.23, 3.84, 48.4], [7.04, 0.02, 47.31], [1.61, 0.7, 47.66], [-0.87, 7.1, 47.92], [3.44, 1.22, 47.12], [1.4, 9.37, 47.16], [8.53, 1.04, 46.46], [0.12, 0.03, 46.52], [0.99, 7.82, 45.89], [3.64, 2.83, 45.84], [0.19, 2.86, 45.81], [-0.81, 9.78, 45.09], [6.1, 1.18, 44.6], [3.5, 2.35, 43.81], [1.48, 8.04, 43.88], [6.12, 9.7, 43.89], [3.51, 8.57, 43.33], [1.5, 2.1, 43.14], [-1.9, 8.18, 42.71], [0.07, 7.34, 42.52], [1.09, 0.36, 42.04], [7.13, 0.37, 41.94], [3.72, 0.38, 41.98], [2.62, 7.34, 41.3], [2.66, 3.65, 40.69], [3.51, 9.66, 39.95], [1.51, 0.69, 40.05], [-0.82, 7.25, 40.01], [3.51, 1.23, 39.47], [1.5, 9.44, 39.28], [1.56, 5.73, 38.85], [0.07, 0.01, 38.66], [1.09, 7.7, 38.18], [3.67, 2.82, 38.08], [0.26, 2.82, 38.12], [2.62, 0.0, 37.44], [6.12, 1.2, 36.83], [3.51, 2.33, 36.09], [1.51, 8.03, 36.19], [6.1, 9.7, 36.15], [3.51, 8.57, 35.61], [1.5, 2.1, 35.42], [-1.9, 8.18, 34.99], [0.06, 7.37, 34.82], [1.12, 0.35, 34.32], [7.18, 0.34, 34.26], [3.74, 0.37, 34.24], [2.6, 7.36, 33.5], [2.72, 3.63, 32.92], [3.58, 9.56, 32.3], [1.52, 0.62, 32.31], [-0.66, 7.34, 32.25], [3.52, 1.31, 31.67], [1.68, 9.59, 31.37], [1.7, 5.59, 30.91], [-3.32, 9.73, 30.88], [1.35, 7.64, 30.67], [3.83, 2.78, 30.36], [0.29, 2.8, 30.51], [2.36, 0.31, 29.61]], "relaxed_positions_A": [[2.89, 2.3, 7.6], [6.27, 4.74, 7.96], [4.39, 2.21, 8.37], [6.03, 1.92, 7.7], [2.37, 5.06, 8.38], [-0.4, 4.88, 8.31], [1.13, 3.18, 8.47], [0.95, 6.58, 8.8], [4.17, 7.96, 9.0], [7.53, 1.71, 8.69], [9.15, 1.07, 8.6], [2.61, 8.51, 8.71], [7.46, 6.0, 9.05], [4.8, 3.78, 9.13], [4.73, 6.34, 8.94], [7.62, 3.45, 9.14], [0.26, 8.62, 9.67], [1.24, 1.22, 9.68], [10.16, 0.24, 9.89], [-1.57, 4.86, 9.73], [3.47, 4.93, 9.81], [1.76, 9.61, 9.93], [6.73, 1.01, 10.15], [5.3, 8.72, 10.06], [2.34, 3.56, 10.5], [-0.52, 6.25, 10.56], [-0.54, 3.62, 10.69], [2.37, 6.26, 10.66], [-2.57, 8.49, 10.75], [4.19, 1.4, 10.16], [6.21, 6.73, 10.79], [6.19, 3.14, 10.95], [2.49, 1.82, 10.72], [-0.86, 7.96, 10.82], [4.67, 4.9, 11.37], [7.5, 4.93, 11.4], [2.14, 9.02, 11.62], [9.82, 0.8, 11.6], [0.88, 4.87, 11.91], [7.76, 0.02, 12.04], [2.6, 7.35, 12.01], [9.49, 2.49, 11.96], [4.29, 7.56, 12.42], [7.8, 2.3, 12.43], [-0.49, 8.42, 12.54], [2.28, 1.38, 12.45], [4.28, 0.58, 13.05], [-2.61, 9.16, 12.97], [7.79, 5.51, 13.02], [4.31, 4.3, 12.98], [5.27, 2.79, 13.01], [6.8, 6.98, 13.04], [0.14, 3.12, 13.24], [1.59, 6.66, 13.24], [-0.89, 5.78, 13.39], [2.62, 4.0, 13.39], [5.65, 9.19, 13.91], [6.45, 0.59, 13.91], [6.92, 2.45, 14.08], [1.73, 2.45, 14.08], [5.19, 7.34, 14.08], [0.0, 7.34, 14.08], [4.72, 5.48, 14.24], [7.38, 4.3, 14.24], [0.89, 8.89, 14.76], [0.84, 0.89, 14.76], [3.32, 1.77, 14.91], [-1.59, 8.01, 14.91], [8.51, 2.06, 15.08], [3.6, 7.72, 15.08], [-0.86, 4.28, 15.13], [2.59, 5.5, 15.13], [2.59, 9.17, 15.13], [9.51, 0.61, 15.13], [0.47, 6.26, 15.6], [1.26, 3.52, 15.6], [6.08, 7.16, 15.76], [6.02, 2.62, 15.76], [2.59, 0.0, 16.19], [6.05, 4.89, 16.19], [7.78, 7.34, 16.19], [4.32, 2.45, 16.19], [8.18, 5.67, 16.62], [3.92, 4.11, 16.62], [9.21, 0.08, 16.79], [2.9, 9.7, 16.79], [4.32, 7.95, 17.25], [7.78, 1.83, 17.25], [0.86, 3.06, 17.25], [0.86, 6.72, 17.25], [2.57, 6.26, 17.31], [-0.84, 3.52, 17.31], [4.02, 1.28, 17.48], [-2.29, 8.51, 17.48], [1.17, 1.36, 17.62], [0.56, 8.42, 17.62], [7.05, 3.83, 18.14], [5.05, 5.95, 18.14], [3.46, 4.89, 18.31], [5.19, 0.0, 18.31], [0.0, 0.0, 18.31], [-1.73, 4.89, 18.31], [-0.14, 5.95, 18.48], [1.87, 3.83, 18.48], [5.75, 8.42, 19.0], [6.35, 1.36, 19.0], [2.9, 8.51, 19.14], [9.21, 1.28, 19.14], [4.35, 3.52, 19.31], [7.75, 6.26, 19.31], [2.59, 1.83, 19.37], [-0.86, 7.95, 19.37], [6.05, 6.72, 19.37], [6.05, 3.06, 19.37], [-2.29, 9.7, 19.83], [4.02, 0.08, 19.83], [-1.26, 4.11, 20.0], [2.99, 5.67, 20.0], [4.32, 9.78, 20.43], [0.86, 4.89, 20.43], [-0.86, 2.45, 20.43], [2.59, 7.34, 20.43], [0.84, 2.62, 20.86], [0.89, 7.16, 20.86], [6.45, 3.52, 21.03], [5.65, 6.26, 21.03], [7.78, 5.5, 21.49], [4.32, 4.28, 21.49], [4.32, 0.61, 21.49], [-2.59, 9.17, 21.49], [-1.59, 7.72, 21.55], [3.32, 2.06, 21.55], [3.6, 8.01, 21.72], [8.51, 1.77, 21.72], [6.02, 0.89, 21.86], [6.08, 8.89, 21.86], [2.2, 4.3, 22.38], [-0.47, 5.48, 22.38], [0.0, 7.34, 22.55], [5.19, 7.34, 22.55], [1.73, 2.45, 22.55], [6.92, 2.45, 22.55], [1.26, 0.59, 22.71], [0.47, 9.19, 22.71], [7.82, 3.98, 23.21], [4.29, 5.77, 23.27], [6.78, 6.67, 23.32], [5.34, 3.14, 23.36], [1.6, 6.95, 23.55], [0.14, 2.79, 23.57], [2.62, 9.14, 23.59], [9.52, 0.6, 23.63], [-0.86, 4.24, 23.57], [2.59, 5.49, 23.66], [7.39, 1.32, 24.05], [4.69, 8.34, 24.15], [2.64, 2.31, 24.24], [-0.9, 7.55, 24.2], [6.08, 4.91, 24.68], [2.56, 0.03, 24.63], [4.34, 2.47, 24.62], [7.77, 7.36, 24.61], [4.76, 0.8, 24.96], [-3.0, 9.02, 25.05], [2.31, 5.08, 25.41], [-0.54, 4.83, 25.17], [0.89, 3.1, 25.8], [0.7, 6.75, 25.68], [4.32, 7.86, 25.83], [7.78, 1.81, 25.7], [9.45, 1.28, 25.86], [2.61, 8.38, 25.96], [7.46, 6.18, 25.83], [4.69, 3.59, 25.96], [4.63, 6.19, 26.29], [7.42, 3.47, 25.99], [0.12, 8.82, 26.54], [1.6, 1.04, 26.64], [-3.37, 9.7, 26.81], [-1.71, 4.92, 26.71], [3.54, 4.72, 26.82], [5.11, 0.11, 26.58], [6.77, 1.0, 26.94], [5.33, 8.66, 27.06], [2.44, 3.37, 27.42], [-0.68, 6.34, 27.27], [-0.56, 3.61, 27.39], [0.56, 7.81, 29.0], [-2.52, 8.33, 27.68], [4.47, 1.34, 27.74], [6.35, 6.74, 28.04], [6.05, 3.18, 27.86], [2.76, 1.7, 27.85], [-0.8, 7.99, 27.86], [4.18, 4.93, 28.55], [7.37, 4.94, 27.99], [9.89, 0.7, 28.57], [7.8, 0.09, 28.65], [-0.75, 2.47, 28.61], [7.88, 2.36, 29.11], [5.66, 8.73, 48.41], [0.1, 4.91, 47.33], [5.05, 5.6, 47.68], [6.03, 2.21, 47.94], [6.88, 6.12, 47.13], [8.29, 4.49, 47.17], [1.59, 5.93, 46.47], [3.55, 4.93, 46.53], [7.88, 2.93, 45.9], [7.07, 7.73, 45.85], [3.63, 7.76, 45.83], [6.09, 4.89, 45.1], [-0.84, 6.07, 44.61], [6.93, 7.25, 43.82], [8.38, 3.15, 43.9], [2.64, 4.81, 43.9], [0.03, 3.68, 43.34], [4.93, 7.0, 43.16], [4.99, 3.29, 42.73], [6.96, 2.45, 42.54], [4.53, 5.26, 42.05], [0.19, 5.27, 41.95], [7.15, 5.27, 42.0], [-0.86, 2.45, 41.31], [6.1, 8.54, 40.7], [0.03, 4.77, 39.96], [4.94, 5.58, 40.06], [6.07, 2.36, 40.02], [6.95, 6.12, 39.48], [8.39, 4.55, 39.3], [8.45, 0.85, 38.86], [3.5, 4.9, 38.67], [7.98, 2.81, 38.19], [7.11, 7.71, 38.09], [3.7, 7.72, 38.13], [6.06, 4.9, 37.45], [-0.82, 6.1, 36.84], [6.94, 7.22, 36.1], [8.4, 3.14, 36.2], [2.62, 4.81, 36.16], [0.03, 3.68, 35.62], [4.93, 7.0, 35.43], [4.99, 3.29, 35.0], [6.93, 2.46, 34.87], [4.52, 5.28, 34.24], [0.21, 5.28, 34.26], [7.15, 5.27, 34.28], [9.46, 2.45, 33.54], [6.14, 8.58, 33.02], [0.31, 4.83, 32.26], [4.9, 5.73, 32.33], [6.08, 2.23, 32.43], [7.03, 6.3, 31.82], [-1.68, 4.8, 31.65], [8.4, 0.65, 31.01], [3.72, 4.78, 30.59], [8.09, 2.93, 31.12], [7.02, 7.74, 30.35], [3.83, 7.71, 30.18], [6.25, 4.5, 30.36], [2.2, 3.84, 48.41], [7.02, 0.02, 47.33], [1.59, 0.71, 47.68], [-0.89, 7.1, 47.94], [3.42, 1.23, 47.13], [1.37, 9.38, 47.17], [8.51, 1.04, 46.47], [0.09, 0.03, 46.53], [0.96, 7.82, 45.9], [3.62, 2.83, 45.85], [0.17, 2.87, 45.83], [-0.83, 9.78, 45.1], [6.08, 1.18, 44.61], [3.47, 2.36, 43.82], [1.46, 8.04, 43.9], [6.1, 9.7, 43.9], [3.49, 8.57, 43.34], [1.47, 2.11, 43.16], [-1.92, 8.18, 42.73], [0.04, 7.35, 42.54], [1.07, 0.37, 42.05], [7.11, 0.38, 41.95], [3.7, 0.38, 42.0], [2.6, 7.34, 41.31], [2.64, 3.65, 40.7], [3.49, 9.67, 39.96], [1.49, 0.69, 40.06], [-0.84, 7.25, 40.02], [3.49, 1.23, 39.48], [1.47, 9.44, 39.3], [1.53, 5.74, 38.86], [0.04, 0.01, 38.67], [1.07, 7.7, 38.19], [3.65, 2.82, 38.09], [0.24, 2.82, 38.13], [2.6, 0.01, 37.45], [6.1, 1.21, 36.84], [3.49, 2.33, 36.1], [1.49, 8.03, 36.2], [6.07, 9.7, 36.16], [3.49, 8.57, 35.62], [1.47, 2.11, 35.43], [-1.92, 8.18, 35.0], [0.04, 7.38, 34.83], [1.09, 0.36, 34.32], [7.15, 0.34, 34.28], [3.71, 0.38, 34.26], [2.57, 7.36, 33.53], [2.68, 3.65, 32.95], [3.57, 9.58, 32.3], [1.5, 0.63, 32.32], [-0.69, 7.36, 32.27], [3.5, 1.32, 31.68], [1.64, 9.6, 31.41], [1.68, 5.62, 30.93], [-3.33, 9.75, 30.87], [1.33, 7.66, 30.67], [3.79, 2.8, 30.39], [0.29, 2.8, 30.54], [2.36, 0.3, 29.64]], "largest_force_eV_per_A": 0.016}, "notes_on_the_results": {"warnings": ["Y₃Al₅O₁₂'s bare levels, and so the dipole, are those of its partly filled plane, and may be far from a real surface's. So may the line-up, where the crystals hardly bond.", "In the slab of ZrOS, the elements' potentials have shifted from the bulk's by amounts that differ by 0.30 eV, and their mean places its edges.", "The joined cell has rearranged, moving an atom of O in Y₃Al₅O₁₂ by 2.8 Å, and another search could end elsewhere.", "Alone, the slab of Y₃Al₅O₁₂ has rearranged, moving an atom of O by 2.8 Å. Its bare levels are that slab's, and the work is measured against it."]}, "run_times": ["structure search with the learned potential PET-MAD and D3 (320 atoms): 1,283 s on 16 vCPUs (AMD EPYC).", "r²SCAN+rVV10 potentials and edges of a bulk crystal in our DFT code, 2 runs (12 to 80 atoms): 5 to 13 s each on 16 vCPUs (AMD EPYC).", "HSE06 band edges of a bulk crystal in our DFT code (80 atoms): 28 s on 60 vCPUs (AMD EPYC).", "HSE06 band edges of a bulk crystal in our DFT code (12 atoms): 12 s on 16 vCPUs (AMD EPYC).", "r²SCAN+rVV10 relaxation of a slab in our DFT code, 3 runs (120 to 320 atoms): 101 to 1,700 s each on 16 vCPUs (AMD EPYC, Intel Xeon).", "r²SCAN+rVV10 single point of a slab in our DFT code, 3 runs (120 to 320 atoms): 35 to 193 s each on 16 vCPUs (AMD EPYC, Intel Xeon)."]}